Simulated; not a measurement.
{"formula": "Sc3NiPt2In3", "space_group": "P-62m", "property": "Bader charges", "method": {"name": "r²SCAN, with Bader's analysis of the density", "program": "our DFT code", "known_error": "In our tests on over 100 crystals, our DFT code's and VASP's mean charges of an element differed by 0.01 e in the median, and by about 0.3 e at most, in perchlorates, where our DFT code's match a calculation with all the electrons."}, "notes": ["A Bader charge is not an oxidation state: in a salt it's usually smaller, and in an alloy it also counts how the atoms share the space.", "Our own script averages the atoms' charges, and gives any maximum of the density on a bond between two like atoms of a non-metal or metalloid to those atoms.", "Electrons between the atoms, as in an electride, count as an atom's unless the density has a maximum there.", "The values leave out spin–orbit coupling."], "values": {"mean_charges_e": {"Sc": 1.62, "Ni": -0.86, "Pt": -1.86, "In": -0.09}, "mean_basin_volumes_Å3": {"Sc": 11.1, "Ni": 16.6, "Pt": 27.2, "In": 21.1}}, "structure": {"cell": {"a": 7.531, "c": 3.413}, "sites": [["Sc", "3f", 0.4042, 0, 0], ["Ni", "1a", 0, 0, 0], ["Pt", "2d", "1/3", "2/3", 0.5], ["In", "3g", 0.7416, 0, 0.5]], "relaxed_in": "r²SCAN", "starting_structure": "a guess, made by putting other elements into another crystal's structure, and relaxing or resizing it with learned potentials"}, "ground_state": {"method": "r²SCAN", "program": "our DFT code", "energy_above_hull_meV_per_atom": 0, "magnetic_order": "none"}, "run_times": {"this_property": ["Our DFT code, r²SCAN single point with Bader charges (9 atoms, 686 k-points): 41 s on 4 vCPUs (AMD EPYC)."]}}